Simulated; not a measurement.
{"formula": "La3InO3", "space_group": "C2/m", "property": "Bader charges", "method": {"name": "r²SCAN, with Bader's analysis of the density", "program": "our DFT code", "known_error": "In our tests on over 100 crystals, our DFT code's and VASP's mean charges of an element differed by 0.01 e in the median, and by about 0.3 e at most, in perchlorates, where our DFT code's match a calculation with all the electrons."}, "notes": ["Sites are numbered by element in the order of the structure's list, and are given only where an element's atoms differ by 0.05 e or more.", "A Bader charge is not an oxidation state: in a salt it's usually smaller, and in an alloy it also counts how the atoms share the space.", "Our own script averages the atoms' charges, and gives any maximum of the density on a bond between two like atoms of a non-metal or metalloid to those atoms.", "Electrons between the atoms, as in an electride, count as an atom's unless the density has a maximum there."], "values": {"mean_charges_e": {"La": 1.88, "In": -1.42, "O": -1.4}, "charges_of_unlike_sites_e": {"La1": 1.87, "La2": 1.84, "La3": 1.92, "O1": -1.41, "O2": -1.37, "O3": -1.43}, "mean_basin_volumes_Å3": {"La": 22.3, "In": 43.8, "O": 16.1}}, "structure": {"cell": {"a": 14.903, "b": 4.02, "c": 12.625, "beta": 122.76}, "sites": [["La", "4i", 0.1257, 0, 0.3953], ["La", "4i", 0.1254, 0, 0.9328], ["La", "4i", 0.3467, 0, 0.3012], ["In", "4i", 0.4038, 0, 0.852], ["O", "4i", 0.0617, 0, 0.6829], ["O", "4i", 0.3068, 0, 0.0979], ["O", "4i", 0.3264, 0, 0.4843]], "relaxed_in": "r²SCAN", "starting_structure": "a guess, made by putting other elements into another crystal's structure, and relaxing or resizing it with learned potentials"}, "ground_state": {"method": "r²SCAN", "program": "our DFT code", "energy_above_hull_meV_per_atom": 7, "magnetic_order": "none"}, "run_times": {"this_property": ["Our DFT code, r²SCAN single point with Bader charges (14 atoms, 288 k-points): 16 s on 16 vCPUs (AMD EPYC)."]}}